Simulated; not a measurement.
{"series": "Adsorption of the fluorocarbons on bare rutile TiO₂(110)", "what_changes": "the carbon frame", "about": "These values are gathered from the members' own records, and the series may have further members that aren't given here. A pair of members is compared in the methods that have both. The methods disagree on it if two put it in opposite orders, each by more than any stated margin, and it's otherwise too close to tell if one is within that margin. Signs are counted likewise. A percentage is null where the mean size is within the margin. Agreement between methods doesn't show that they're right.", "quantities": [{"quantity": "adsorption energy, in eV", "methods_and_checks": ["Plane-wave PAW DFT, with one adsorbate in a periodic slab's cell. A learned potential proposed the poses, r²SCAN+rVV10 relaxed the best, and the other functionals took its lowest structure, which they relaxed again on metals and left as it was elsewhere, so another form may be lower in them. Each value is for the lowest structure found in which the adsorbate stays whole, counted from the clean slab and the free adsorbate, and is negative for binding. A member that reacted in every start, or in effect in its lowest structure, is missing. Reactions weren't searched for and no barrier was calculated, so a member with no remark on a lower product may be only metastable too. Members can also differ in their cell, as each one's coverage shows, and unlike surfaces in their slab's thickness and in how fully they're ended."], "members": [{"member": "CF4", "note": "0.9 per nm²; F partly bonded to the surface's Ti at 2.65 Å; its class is unchecked against measurements", "r²SCAN+rVV10": -0.43, "rev-vdW-DF2": -0.28, "RPBE-D3": -0.15, "HSE06-D3": -0.3, "ωB97M-V": -0.42}, {"member": "C4F6", "note": "0.9 per nm²; C bonded to the surface's O at 1.35 Å; this state may have a partly filled band, so its energy may depend more than usual on the coverage; its class is unchecked against measurements; its own record has a doubt", "r²SCAN+rVV10": -1.59, "rev-vdW-DF2": -1.24, "RPBE-D3": -0.65, "HSE06-D3": -0.86}, {"member": "C4F8", "note": "0.9 per nm²; F bonded to the surface's Ti at 2.50 Å; its class is unchecked against measurements", "r²SCAN+rVV10": -0.65, "rev-vdW-DF2": -0.44, "RPBE-D3": -0.27, "HSE06-D3": -0.53, "ωB97M-V": -0.65}], "agreement": {"margin": 0.05, "all methods": {"on_each_member's_sign": {"agree": 3, "disagree": 0}, "on_each_pair's_order": {"agree": 3, "disagree": 0}}, "rev-vdW-DF2 against r²SCAN+rVV10": {"on_each_member's_sign": {"agree": 3, "disagree": 0}, "on_each_pair's_order": {"agree": 3, "disagree": 0}, "mean_difference": 0.237, "mean_absolute_difference_as_percent_of_the_mean_size": 26.6, "mean_absolute_difference_in_changes_between_members_as_percent_of_their_mean_size": 17.2}, "RPBE-D3 against r²SCAN+rVV10": {"on_each_member's_sign": {"agree": 3, "disagree": 0}, "on_each_pair's_order": {"agree": 3, "disagree": 0}, "mean_difference": 0.533, "mean_absolute_difference_as_percent_of_the_mean_size": 59.9, "mean_absolute_difference_in_changes_between_members_as_percent_of_their_mean_size": 56.9}, "HSE06-D3 against r²SCAN+rVV10": {"on_each_member's_sign": {"agree": 3, "disagree": 0}, "on_each_pair's_order": {"agree": 3, "disagree": 0}, "mean_difference": 0.327, "mean_absolute_difference_as_percent_of_the_mean_size": 36.7, "mean_absolute_difference_in_changes_between_members_as_percent_of_their_mean_size": 52.6}, "ωB97M-V against r²SCAN+rVV10": {"on_each_member's_sign": {"agree": 2, "disagree": 0}, "on_each_pair's_order": {"agree": 1, "disagree": 0}, "mean_difference": 0.005, "mean_absolute_difference_as_percent_of_the_mean_size": 0.9, "mean_absolute_difference_in_changes_between_members_as_percent_of_their_mean_size": 4.5}}}]}